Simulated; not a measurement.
{"title": "Ordered monolayers of R–PO(OH)₂ (R = benzyl) on bare Ni(111)", "method": "Plane-wave PAW DFT in VASP 6.6.1, at 0 K with no vibrations. rev-vdW-DF2 relaxed the structures, and r²SCAN+rVV10, optB88-vdW and BEEF-vdW are single points on those. The three vdW-DFs use VASP's recommended PAW datasets at 500 eV, and r²SCAN+rVV10 harder ones at 600 eV. The single points have real-space projectors, a dipole correction and on a metal a finer mesh of k-points than the relaxations. Smearing is Gaussian, of 0.15 eV on a metal and otherwise 0.03, and energies are extrapolated to none. At each density, rigid molecules with extended chains were packed from random starts, the learned potential PET-MAD-S with D3 relaxed and varied the best of those, and DFT relaxed the lowest few. The free molecule is the lowest of up to four conformers, with its chain extended. A second search on the potential began from the lowest arrangements of the heads and their protons that it had found with ethyl tails. Where a layer seemed to lie too high it had a further start, which was built from a like layer with another tail or on a like face, or came from a longer search on the potential. Further searches started with a ring lying flat on the face, and at each density also with an upright molecule beside it. That one had to stay bound to the face. The face is a ferromagnet, with collinear spins.", "known_errors": "This kind of calculation missed our marks against measured monolayers, each of which was compared at its measured density, or else at the one with the lowest energy per molecule. For 33 layers the change of work function was off by 0.5 to 0.6 eV (69 to 87%, by the functional), mostly too negative, which is about as poor as guessing one value. Only 8 of those were measured from a clean face, and there rev-vdW-DF2 was off by 0.4 eV (56%). The tilts of 22 were off by 23° (109%), mostly too large. The thicknesses of 13 were off by 18%, and the densities of 18 by 19%, both mostly too small. The energies are unchecked. A second, harder search of 55 random layers found a packing over 0.1 eV lower for 3 of them, by up to 0.3 eV (16%). It moved their changes of work function, which depend strongly on the packing, by about 0.14 eV (12%) on average, and by up to 1.6 eV. Finer k-points moved 16 layers' energies by at most 0.02 eV (0.3% on average). The layer is a perfect crystal with at most three molecules in its cell, on a flat face. So small a cell can space the heads unevenly, which overstates a layer's crowding. A real layer has disordered chains, domains and pinholes, and may rebuild the face, as thiolates do on Cu, Ag and Au by binding adatoms. The search started from the stated form of the head, with acidic protons free to move, so another form may be lower. No barrier to forming the layer, or to its falling apart, was calculated. The energies leave out the entropy that a gas loses on binding, and any solvent, so they don't by themselves say which density forms. ", "face": {"name": "bare Ni(111)", "made": "The slab was cut from the bulk crystal, with 4 atomic layers. The lowest 2 are held at the bulk's places. It keeps the lattice constants of r²SCAN+rVV10, and was relaxed again in each layer's own cell."}, "molecule": {"formula": "C₇H₉O₃P", "smiles": "OP(=O)(O)Cc1ccccc1", "R": "benzyl"}, "equation": "R–PO(OH)₂ → RPO₃H* + ½ H₂", "notation": "* marks what is on the face, and a negative energy is downhill from the clean face and the gas. A tilt is from the face's normal, and the thickness runs from the clean face's highest atom to each molecule's highest, both other than H, and is averaged over the cell's molecules. The change of work function is that of the vacuum level over the face, against that under the slab. The change of moment is the whole cell's spin less the clean slab's, and is uncertain by about 0.2 μB, a third of a thiolate's.", "layers": [{"molecules_per_nm²": 4.81, "area_per_molecule_Å²": 20.8, "molecules_in_the_cell": 2, "k_points": "4×10, and 3×7 in r²SCAN+rVV10", "energy_of_the_equation_per_molecule_eV": {"rev-vdW-DF2": -1.74, "r²SCAN+rVV10": -2.17, "optB88-vdW": -2.06, "BEEF-vdW": -1.1}, "energy_per_area_in_rev-vdW-DF2_eV_per_nm²": -8.3, "change_of_work_function_eV": {"rev-vdW-DF2": -1.08, "r²SCAN+rVV10": -0.97, "optB88-vdW": -1.02, "BEEF-vdW": -0.9}, "change_of_moment_per_molecule_μB": {"rev-vdW-DF2": 0.2, "r²SCAN+rVV10": 0.1, "optB88-vdW": 0.2, "BEEF-vdW": 0.2}, "work_function_of_the_clean_slab_eV": {"rev-vdW-DF2": 5.37, "r²SCAN+rVV10": 5.02, "optB88-vdW": 5.39, "BEEF-vdW": 5.28}, "tilt_of_each_tail_degrees": [20, 20], "thickness_Å": 8.3, "each_molecule's_bonds_to_the_face_Å": ["O–Ni 1.94, O–Ni 2.01", "O–Ni 1.94, O–Ni 2.00"], "packings_relaxed_with_the_potential": 236, "DFT's_other_packings_above_it_eV_per_molecule": [0.04, 0.04]}, {"molecules_per_nm²": 3.85, "area_per_molecule_Å²": 26.0, "molecules_in_the_cell": 2, "k_points": "4×9, and 3×6 in r²SCAN+rVV10", "energy_of_the_equation_per_molecule_eV": {"rev-vdW-DF2": -1.83, "r²SCAN+rVV10": -2.37, "optB88-vdW": -2.11, "BEEF-vdW": -1.13}, "energy_per_area_in_rev-vdW-DF2_eV_per_nm²": -7.1, "change_of_work_function_eV": {"rev-vdW-DF2": -1.81, "r²SCAN+rVV10": -1.76, "optB88-vdW": -1.75, "BEEF-vdW": -1.64}, "change_of_moment_per_molecule_μB": {"rev-vdW-DF2": 0.2, "r²SCAN+rVV10": 0.1, "optB88-vdW": 0.2, "BEEF-vdW": 0.2}, "work_function_of_the_clean_slab_eV": {"rev-vdW-DF2": 5.37, "r²SCAN+rVV10": 5.01, "optB88-vdW": 5.39, "BEEF-vdW": 5.28}, "tilt_of_each_tail_degrees": [49, 56], "thickness_Å": 7.2, "each_molecule's_bonds_to_the_face_Å": ["O–Ni 2.06, O–Ni 2.14, O–Ni 2.23", "O–Ni 1.99, O–Ni 2.03, O–Ni 2.12, O–Ni 2.15"], "packings_relaxed_with_the_potential": 238, "DFT's_other_packings_above_it_eV_per_molecule": [0.05, 0.05, 0.07]}, {"molecules_per_nm²": 3.21, "area_per_molecule_Å²": 31.2, "molecules_in_the_cell": 2, "k_points": "5×6, and 4×4 in r²SCAN+rVV10", "energy_of_the_equation_per_molecule_eV": {"rev-vdW-DF2": -2.1, "r²SCAN+rVV10": -2.46, "optB88-vdW": -2.21, "BEEF-vdW": -0.97}, "energy_per_area_in_rev-vdW-DF2_eV_per_nm²": -6.7, "change_of_work_function_eV": {"rev-vdW-DF2": -0.62, "r²SCAN+rVV10": -0.47, "optB88-vdW": -0.57, "BEEF-vdW": -0.41}, "change_of_moment_per_molecule_μB": {"rev-vdW-DF2": -0.5, "r²SCAN+rVV10": -0.8, "optB88-vdW": -0.6, "BEEF-vdW": -0.5}, "work_function_of_the_clean_slab_eV": {"rev-vdW-DF2": 5.37, "r²SCAN+rVV10": 5.03, "optB88-vdW": 5.39, "BEEF-vdW": 5.28}, "tilt_of_each_tail_degrees": [102, 72], "thickness_Å": 5.2, "each_molecule's_bonds_to_the_face_Å": ["O–Ni 1.93, O–Ni 2.01, C–Ni 2.02, C–Ni 2.06, C–Ni 2.06, C–Ni 2.07, C–Ni 2.08, C–Ni 2.10", "O–Ni 2.02"], "packings_relaxed_with_the_potential": 239, "DFT's_other_packings_above_it_eV_per_molecule": [0.11], "doubts": ["Some of these results are doubtful; see the notes after them."], "notes_on_the_results": {"doubts": ["A ring has leant over, and binds the metal through its own carbons, so its values are unlike an upright layer's, which in BEEF-vdW is often the lower."]}}], "between_the_densities": {"molecules_per_nm²_with_the_lowest_energy_per_molecule": {"rev-vdW-DF2": 3.21, "r²SCAN+rVV10": 3.21, "optB88-vdW": 3.21, "BEEF-vdW": 3.85}, "one_density_is_within_0.05_eV_of_the_lowest_in_every_method": false, "energy_of_each_added_molecule_eV": {"from 3.21 to 3.85 per nm²": {"rev-vdW-DF2": -0.5, "r²SCAN+rVV10": -1.9, "optB88-vdW": -1.6, "BEEF-vdW": -1.9}, "from 3.85 to 4.81 per nm²": {"rev-vdW-DF2": -1.3, "r²SCAN+rVV10": -1.3, "optB88-vdW": -1.9, "BEEF-vdW": -1.0}}, "note": "An added molecule's energy is a small difference between two layers, which magnifies their errors several times."}, "structure_of_one_layer": {"molecules_per_nm²": 4.81, "cell_Å": [[-9.801, 0.0, 0.0], [0.0, -4.244, 0.0], [0.0, 0.0, 36.0]], "atoms_Å": ["Ni -2.45 -2.83 1.00 held", "Ni -1.23 -3.54 3.00 held", "Ni -9.79 0.00 5.03", "Ni -8.54 -0.72 7.14", "Ni 0.00 -2.83 1.00 held", "Ni -8.58 -3.54 3.00 held", "Ni -7.36 -0.01 5.01", "Ni -6.12 -0.71 6.96", "Ni -1.23 -0.71 1.00 held", "Ni 0.00 -1.41 3.00 held", "Ni -8.59 -2.12 5.05", "Ni -7.35 -2.83 6.96", "Ni -7.35 -2.83 1.00 held", "Ni -6.13 -3.54 3.00 held", "Ni -4.89 0.00 5.04", "Ni -3.64 -0.71 7.15", "Ni -8.58 -0.71 1.00 held", "Ni -7.35 -1.41 3.00 held", "Ni -6.12 -2.13 5.00", "Ni -4.92 -2.83 7.08", "Ni -4.90 -2.83 1.00 held", "Ni -3.68 -3.54 3.00 held", "Ni -2.46 -0.01 5.01", "Ni -1.22 -0.72 6.96", "Ni -6.13 -0.71 1.00 held", "Ni -4.90 -1.41 3.00 held", "Ni -3.69 -2.11 5.05", "Ni -2.45 -2.83 6.96", "Ni -3.68 -0.71 1.00 held", "Ni -2.45 -1.41 3.00 held", "Ni -1.23 -2.13 5.00", "Ni -9.82 -2.83 7.08", "O -5.36 -3.07 8.96", "P -4.36 -3.77 9.89", "O -3.35 -2.74 10.52", "O -3.55 -4.87 9.16", "C -5.33 -4.46 11.27", "C -4.80 -4.28 12.67", "C -5.47 -3.43 13.56", "C -5.06 -3.31 14.89", "C -3.95 -4.02 15.34", "C -3.25 -4.85 14.46", "C -3.67 -4.98 13.14", "H -3.30 -6.12 9.95", "H -5.51 -5.52 11.03", "H -6.31 -3.95 11.18", "H -6.35 -2.89 13.21", "H -5.60 -2.65 15.57", "H -3.61 -3.92 16.38", "H -2.39 -5.41 14.81", "H -3.15 -5.67 12.46", "O -10.28 -3.11 8.94", "P -9.28 -3.81 9.88", "O -8.26 -2.77 10.50", "O -8.46 -4.90 9.14", "C -10.24 -4.49 11.26", "C -9.69 -4.31 12.66", "C -10.36 -3.47 13.55", "C -9.95 -3.34 14.87", "C -8.83 -4.05 15.32", "C -8.14 -4.88 14.44", "C -8.57 -5.02 13.11", "H -8.21 -6.15 9.93", "H -10.41 -5.56 11.02", "H -11.21 -3.98 11.17", "H -11.25 -2.92 13.20", "H -10.49 -2.68 15.55", "H -8.50 -3.96 16.36", "H -7.27 -5.45 14.78", "H -8.05 -5.70 12.44"]}, "run_times": ["rev-vdW-DF2 relaxation of a molecule in VASP, with the learned potential PET-MAD-S choosing the steps, 4 runs (20 atoms): 367 to 584 s each on 32 vCPUs (AMD EPYC).", "single points of a molecule in VASP, in rev-vdW-DF2, optB88-vdW, BEEF-vdW (20 atoms): 721 s on 32 vCPUs (AMD EPYC).", "single points of a molecule in VASP, in r²SCAN+rVV10 (20 atoms): 303 s on 32 vCPUs (AMD EPYC).", "rev-vdW-DF2 relaxation of a molecule in VASP, with the learned potential PET-MAD-S choosing the steps (2 atoms): 160 s on 8 vCPUs (AMD EPYC).", "single points of a molecule in VASP, in rev-vdW-DF2, optB88-vdW, BEEF-vdW (2 atoms): 206 s on 8 vCPUs (AMD EPYC).", "single points of a molecule in VASP, in r²SCAN+rVV10 (2 atoms): 183 s on 8 vCPUs (AMD EPYC).", "search over packings with the learned potential PET-MAD-S and D3, 15 runs (56 to 86 atoms): 382 to 1,262 s each on 32 vCPUs (AMD EPYC, Intel Xeon).", "rev-vdW-DF2 relaxation in VASP, with the learned potential PET-MAD-S choosing the steps, 10 runs (70 to 86 atoms): 2,702 to 19,855 s each on 32 vCPUs (AMD EPYC, Intel Xeon).", "rev-vdW-DF2 relaxation in VASP, with the learned potential PET-MAD-S choosing the steps, 14 runs (24 to 48 atoms): 1,727 to 17,267 s each on 16 vCPUs (AMD EPYC, Intel Xeon).", "single points in VASP, in rev-vdW-DF2, optB88-vdW, BEEF-vdW, with spin, 12 runs (32 to 86 atoms): 5,382 to 14,332 s each on 32 vCPUs (AMD EPYC, Intel Xeon).", "single points in VASP, in r²SCAN+rVV10, with spin, 6 runs (32 to 86 atoms): 9,319 to 24,744 s each on 32 vCPUs (AMD EPYC, Intel Xeon).", "search over packings with the learned potential PET-MAD-S and D3, 7 runs (36 to 43 atoms): 173 to 383 s each on 16 vCPUs (AMD EPYC, Intel Xeon)."]}